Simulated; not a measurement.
{"formula": "Cs3Ge2BO7", "space_group": "C2/c", "property": "orbital make-up of the electronic states", "method": {"name": "r²SCAN, with Löwdin's projections of the states", "program": "our DFT code", "known_error": "In our tests on 61 crystals, our DFT code and VASP agreed within 0.05 eV on a centre and 1 point on a share nine times in ten, but another choice of orbitals often changes a share by 10 to 60% of itself, and typically moves a centre by 0.1 eV, or by 0.3 for an early metal's d and 0.7 for a metal's p."}, "notes": ["Our DFT code projects the states on free atoms' orbitals, made orthogonal by Löwdin's method, and our own script averages over energy, so counts and shares are approximate.", "A shell's centre is the mean energy of the middle 80% of its filled states, over all its element's atoms, and its marks are the means around their 10% and 90% points. Its count includes its share of the bonds, so a formally empty shell has one too.", "What a shell has below the lowest energy that is counted, as in the 2s bands of N, O and F, is left out, so its count can be short.", "Energies are from the valence-band top, and states are counted down to −12 eV, or −17 for Cs 5p and Ge 4s. A shell may have gaps between its marks, so its centre is a mean and needn't be a level. Weight in a distant band can pull a mark far out, and the centre too.", "The shares of the highest filled and the lowest empty state are means over any states that are degenerate with them. Those within 0.3 eV can differ, since a flatter band nearby can outweigh that state.", "The empty d shell of Cs isn't projected on, so the other atoms' shares take in part of that weight.", "These states are calculated without spin–orbit coupling, which would split Cs 5p.", "The remaining notes are on the crystal's structure and ground state.", "The gap in r²SCAN is typically 20 to 30% too narrow, by our tests."], "caution": "Some of these results are doubtful; see the notes after them.", "structure": {"cell": {"a": 9.716, "b": 16.52, "c": 7.386, "beta": 126.8}, "sites": [["Cs", "4e", 0, 0.0164, 0.25], ["Cs", "8f", 0.2111, 0.1926, 0.723], ["Ge", "8f", 0.1472, 0.408, 0.7224], ["B", "4e", 0, 0.4397, 0.25], ["O", "4e", 0, 0.6458, 0.25], ["O", "8f", 0.0832, 0.3847, 0.4482], ["O", "8f", 0.136, 0.4882, 0.2674], ["O", "8f", 0.1501, 0.1285, 0.08]], "relaxed_in": "r²SCAN", "starting_structure": "a guess, made by putting other elements into another crystal's structure, and relaxing or resizing it with learned potentials"}, "values": {"filled_shells": {"Cs 5p": {"electrons_per_atom": 5.9, "centre_eV": -6.64, "lower_mark_eV": -7.2, "upper_mark_eV": -5.8}, "Ge 4s": {"electrons_per_atom": 0.6, "centre_eV": -7.29, "lower_mark_eV": -11.9, "upper_mark_eV": -3.7}, "Ge 4p": {"electrons_per_atom": 1.0, "centre_eV": -4.05, "lower_mark_eV": -7.1, "upper_mark_eV": -1.3}, "B 2p": {"electrons_per_atom": 1.0, "centre_eV": -5.19, "lower_mark_eV": -7.4, "upper_mark_eV": -2.9}, "O 2p": {"electrons_per_atom": 5.1, "centre_eV": -2.07, "lower_mark_eV": -6.2, "upper_mark_eV": -0.2}}, "shares_within_0.3_eV_of_the_valence_band_top_percent": {"O 2p": 95, "Ge 4p": 1, "the rest": 4}, "shares_within_0.3_eV_of_the_conduction_band_bottom_percent": {"Ge 4s": 11, "O 2p": 10, "Ge 4p": 1, "the rest": 78}, "shares_of_the_highest_filled_state_percent": {"O 2p": 96, "Ge 4p": 1, "the rest": 4}, "shares_of_the_lowest_empty_state_percent": {"Ge 4s": 10, "O 2p": 8, "Ge 4p": 1, "the rest": 81}}, "ground_state": {"method": "r²SCAN", "program": "our DFT code", "energy_above_hull_meV_per_atom": 0, "magnetic_order": "none"}, "notes_on_the_results": {"notes": ["The highest energy at which Cs 5p holds most of the states is −5.91 eV, with no empty range between that and the next filled states.", "The rest of the states lies in shells that aren't named, such as most elements' outer s, or in no orbital, as between the atoms. At the conduction-band bottom it is so large that the named shells are a poor description. Most metals' empty p shells aren't projected on, so their neighbours' counts and shares take in part of that weight."]}, "run_times": {"this_property": ["Our DFT code, r²SCAN single point with density of states (26 atoms, 4×4×4 k-mesh, 9×9×9 k-mesh for the density of states): 2.1 min on 16 vCPUs (Intel Xeon)."]}}